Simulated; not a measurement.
{"series": "Selective deposition: MoCl₅ [molybdenum pentachloride] on a layer of each inhibitor on hydroxylated hexagonal La₂O₃(0001), with 10.0 OH per nm²", "what_changes": "the inhibitor", "about": "These values are gathered from the members' own records, and the series may have further members that aren't given here. A pair of members is compared in the methods that have both. The methods disagree on it if two put it in opposite orders, each by more than any stated margin, and it's otherwise too close to tell if one is within that margin. Signs are counted likewise. A percentage is null where the mean size is within the margin. Agreement between methods doesn't show that they're right.", "quantities": [{"quantity": "the whole precursor's adsorption energy on the full layer, in eV", "methods_and_checks": ["Plane-wave PAW DFT on slabs in the DFT code. Learned potentials proposed the structures, r²SCAN+rVV10 converged them, and any other method is a single point on those. Energies have no zero-point terms. Each member has the fastest of its searched reactions, by transition-state theory at 250 °C and 10 Pa, so the sort can change along the series. A product can fall back until its by-product leaves, or until a further step uses it up, which is assumed to take a second. An H atom that splits off an arriving molecule on a metal is assumed not to return. The layer is one packing in a small periodic cell, on an ideal slab, and a missing molecule repeats in every cell. A real layer has a range of gaps, and boundaries and dirt, and can spread aside to make room. A co-reactant can also change it, as by hydrolysing a silane's remaining ligands. So these numbers don't say whether a real film grows. No barrier in a layer has been checked against a measurement. Forty cases on layers were searched again, from another seed and with twice the effort. In r²SCAN+rVV10, 76 bound states moved by 0.06 eV on average (5% of the binding), and three were lower by 0.2 to 0.9 eV. 126 reactions' tops moved by 0.15 eV (13% of their mean distance from the gas's level): 12 were lower by 0.2 to 1.3 eV, and 14 higher by 0.2 to 1.0. So the fastest rate at 250 °C moved over a hundredfold on 17 of 75 faces. Both searches share their potentials and their rules for sites, and can miss the same path. These are calculated steps on ideal slabs, and no forecast of whether or where a film grows, even where the methods agree. A rule that we built on such steps called 22 of 50 published cases of selective deposition rightly (44%), where always saying “no selectivity” gets 25."], "members": [{"member": "BuSH [butanethiol]", "r²SCAN+rVV10": -0.53, "rev-vdW-DF2": -0.47, "optB88-vdW": -0.66, "HSE06-D3(BJ)": -0.46}]}, {"quantity": "the energy of the fastest reaction's top on the full layer, from the reactants, in eV", "methods_and_checks": ["Plane-wave PAW DFT on slabs in the DFT code. Learned potentials proposed the structures, r²SCAN+rVV10 converged them, and any other method is a single point on those. Energies have no zero-point terms. Each member has the fastest of its searched reactions, by transition-state theory at 250 °C and 10 Pa, so the sort can change along the series. A product can fall back until its by-product leaves, or until a further step uses it up, which is assumed to take a second. An H atom that splits off an arriving molecule on a metal is assumed not to return. The layer is one packing in a small periodic cell, on an ideal slab, and a missing molecule repeats in every cell. A real layer has a range of gaps, and boundaries and dirt, and can spread aside to make room. A co-reactant can also change it, as by hydrolysing a silane's remaining ligands. So these numbers don't say whether a real film grows. No barrier in a layer has been checked against a measurement. Forty cases on layers were searched again, from another seed and with twice the effort. In r²SCAN+rVV10, 76 bound states moved by 0.06 eV on average (5% of the binding), and three were lower by 0.2 to 0.9 eV. 126 reactions' tops moved by 0.15 eV (13% of their mean distance from the gas's level): 12 were lower by 0.2 to 1.3 eV, and 14 higher by 0.2 to 1.0. So the fastest rate at 250 °C moved over a hundredfold on 17 of 75 faces. Both searches share their potentials and their rules for sites, and can miss the same path. These are calculated steps on ideal slabs, and no forecast of whether or where a film grows, even where the methods agree. A rule that we built on such steps called 22 of 50 published cases of selective deposition rightly (44%), where always saying “no selectivity” gets 25."], "members": [{"member": "BuSH [butanethiol]", "note": "[C₄H₉S]* + MoCl₅ → Cl* + [C₄H₉S]MoCl₄, where the inhibitor's group is in square brackets. Somewhere on its path other bonds changed too, or an inhibitor was pushed up.", "r²SCAN+rVV10": 2.25, "rev-vdW-DF2": 2.92, "optB88-vdW": 2.68, "HSE06-D3(BJ)": 1.9}]}, {"quantity": "the whole precursor's adsorption energy on the layer with one molecule missing, in eV", "methods_and_checks": ["Plane-wave PAW DFT on slabs in the DFT code. Learned potentials proposed the structures, r²SCAN+rVV10 converged them, and any other method is a single point on those. Energies have no zero-point terms. Each member has the fastest of its searched reactions, by transition-state theory at 250 °C and 10 Pa, so the sort can change along the series. A product can fall back until its by-product leaves, or until a further step uses it up, which is assumed to take a second. An H atom that splits off an arriving molecule on a metal is assumed not to return. The layer is one packing in a small periodic cell, on an ideal slab, and a missing molecule repeats in every cell. A real layer has a range of gaps, and boundaries and dirt, and can spread aside to make room. A co-reactant can also change it, as by hydrolysing a silane's remaining ligands. So these numbers don't say whether a real film grows. No barrier in a layer has been checked against a measurement. Forty cases on layers were searched again, from another seed and with twice the effort. In r²SCAN+rVV10, 76 bound states moved by 0.06 eV on average (5% of the binding), and three were lower by 0.2 to 0.9 eV. 126 reactions' tops moved by 0.15 eV (13% of their mean distance from the gas's level): 12 were lower by 0.2 to 1.3 eV, and 14 higher by 0.2 to 1.0. So the fastest rate at 250 °C moved over a hundredfold on 17 of 75 faces. Both searches share their potentials and their rules for sites, and can miss the same path. These are calculated steps on ideal slabs, and no forecast of whether or where a film grows, even where the methods agree. A rule that we built on such steps called 22 of 50 published cases of selective deposition rightly (44%), where always saying “no selectivity” gets 25."], "members": [{"member": "BuSH [butanethiol]", "r²SCAN+rVV10": -0.84, "rev-vdW-DF2": -0.75, "optB88-vdW": -1.04, "HSE06-D3(BJ)": -0.77}]}, {"quantity": "the energy of the fastest reaction's top on the layer with one molecule missing, from the reactants, in eV", "methods_and_checks": ["Plane-wave PAW DFT on slabs in the DFT code. Learned potentials proposed the structures, r²SCAN+rVV10 converged them, and any other method is a single point on those. Energies have no zero-point terms. Each member has the fastest of its searched reactions, by transition-state theory at 250 °C and 10 Pa, so the sort can change along the series. A product can fall back until its by-product leaves, or until a further step uses it up, which is assumed to take a second. An H atom that splits off an arriving molecule on a metal is assumed not to return. The layer is one packing in a small periodic cell, on an ideal slab, and a missing molecule repeats in every cell. A real layer has a range of gaps, and boundaries and dirt, and can spread aside to make room. A co-reactant can also change it, as by hydrolysing a silane's remaining ligands. So these numbers don't say whether a real film grows. No barrier in a layer has been checked against a measurement. Forty cases on layers were searched again, from another seed and with twice the effort. In r²SCAN+rVV10, 76 bound states moved by 0.06 eV on average (5% of the binding), and three were lower by 0.2 to 0.9 eV. 126 reactions' tops moved by 0.15 eV (13% of their mean distance from the gas's level): 12 were lower by 0.2 to 1.3 eV, and 14 higher by 0.2 to 1.0. So the fastest rate at 250 °C moved over a hundredfold on 17 of 75 faces. Both searches share their potentials and their rules for sites, and can miss the same path. These are calculated steps on ideal slabs, and no forecast of whether or where a film grows, even where the methods agree. A rule that we built on such steps called 22 of 50 published cases of selective deposition rightly (44%), where always saying “no selectivity” gets 25."], "members": [{"member": "BuSH [butanethiol]", "note": "[C₄H₉S]* + MoCl₅ → Cl* + [C₄H₉S]MoCl₄, where the inhibitor's group is in square brackets. Its top is a constrained structure, and no saddle. Somewhere on its path other bonds changed too, or an inhibitor was pushed up.", "r²SCAN+rVV10": 0.06, "rev-vdW-DF2": 0.34, "optB88-vdW": 0.01, "HSE06-D3(BJ)": -0.12}]}]}